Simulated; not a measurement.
{"property": "local vibrational modes of a defect", "host": "4H-SiC", "formula": "SiC", "defect": "As on a site of Si paired with Cl on a site of C", "symbol": "As_Si–Cl_C", "charge": "+2", "space_group_of_the_host": "P6_3mc", "series": ["Local modes of Cl on a site of C paired with another defect, in 4H-SiC", "Local modes of As_Si–Cl_C in 4H-SiC, by charge", "Local modes of As_Si–Cl_C(+2) across hosts"], "method": "Every value is calculated by DFT, and not measured, in the plane-wave PAW program VASP 6.6.1, and is in the meta-GGA r²SCAN unless it's under another method's name. The cell has 96 sites, on the lattice of r²SCAN in our DFT code, with one mean-value k-point, a cutoff of 500 eV and the PAW files As_GW, C_GW_new, Cl_GW and Si. Its charge has a uniform background, and its forces no correction for that. Each run began with a rough one in PBEsol, from neutral atoms, whose mismatch in charge can set off a BRMIX warning there. The form and spin that it starts from were the lowest at this charge in HSE06, in a search of many sites, shapes and spins in our DFT code, on an earlier build, in which this charge is stable for some Fermi levels. That leaves out states whose carrier spreads into the host's bands. Such a search misses a lower form in about 4% of cases. r²SCAN relaxed that start, and moved the light atom (Cl#1) by ±0.02 Å along three axes. The other force constants began as the perfect supercell's in r²SCAN, with guessed springs for new bonds. Those that a local mode needs were then calculated, by further moves along it, until at least 95% of it lay along calculated moves. That analysis is by our own code. To compare methods, the screened hybrid HSE06 and the GGAs PBEsol and RPBE were each set to relax the defect in that cell, and to move one light atom there along its stiffest axis. All keep that one lattice. Each method's own would change its values. There is no dispersion term, spin–orbit coupling, temperature or zero-point expansion of the lattice.", "lab_check": "For modes of heavier atoms, r²SCAN passed a check against 45 measured lines in semiconductors, with none in an oxide. It found no mode for one. Its harmonic values of the rest were 2.0% off on average and 9% at worst, and its changes between defects in one host were 8% off, with the right sign in 269 of the 270 that were over 3%. HSE06 was about 2% off, and PBEsol and RPBE 3 to 4% too low. Over both H and heavier atoms, 45 isotope shifts were 4.6% off. Most of the measured lines were read in abstracts, reviews and tables, and no mode in a gap of the host's bands was among them.", "known_error": "In 95 defects in oxides, nitrides and other crystals with wide gaps, a cell of about twice this size changed local modes by 0.5% on average and 2.6% at most, but for one that relaxed otherwise. A 2×2×2 k-mesh changed those of about 120 defects by 0.2% on average and 3% at most. Harder PAW files at 950 eV changed 115 defects' modes by 0.5% on average and 7% at most. Moving every atom changed three defects' by at most 0.2%. A mode near a band's edge can count as local in one cell and not in another, and one can be missed if it's weakly localised, above all in a gap, or if it lies mostly on a displaced neighbour. Under 1,000 cm⁻¹ HSE06's values, which come from its forces, are now and then rough. ", "definitions": "A local mode here lies outside the perfect crystal's phonon bands (over 1% above their top, or in a gap and 2.5% clear of them), and has at least 30% of its kinetic energy on the light atoms and their neighbours. The defect's other atoms may have modes of their own, which are given apart, and only where they were calculated and lie over 2% above the bands. The point group is that of the atoms within about 3 Å of the defect, to 0.05 Å. Modes that it makes degenerate are given as one, at their mean, since the cell's shape and its k-points can split them, and can lower the point group too. Wavenumbers are harmonic unless they're called anharmonic, and are for each element's commonest isotope. Whether a mode shows in infrared absorption or Raman scattering isn't calculated. A light atom's force constants and own wavenumbers are with every other atom held, along its three principal axes, and aren't lines of a spectrum. Its quartiles are those of the wavenumbers among which its kinetic energy along that axis is shared once all atoms move. Inside the host's bands these are rough, since they rest mostly on the perfect crystal's force constants, and are no sharp lines. A small v is a vacancy.", "structure_in_r²SCAN": {"shape": "One As lies 0.82 Å from a 4-fold site of Si, with 3 C at 1.90 to 1.92 Å and 2 Si at 2.47 to 2.48 Å. One Cl lies on a 4-fold site of C, with 3 Si at 2.23 to 2.26 Å and 1 As at 2.74 Å. Those two atoms are 2.74 Å apart.", "point_group": "Cs", "atoms_Å": {"Cl#1": "0.000 0.000 0.000", "Si#2": "0.015 -2.090 0.776", "Si#3": "-1.802 1.064 0.776", "Si#4": "0.009 0.008 -2.260", "As#5": "2.231 1.292 0.925"}, "largest_force_left_eV/Å": 0.005}, "electrons_in_r²SCAN": {"net_spin_μB": 0, "least_gap_within_one_spin_at_the_k_point_eV": 1.82, "energies_of_other_net_spins_above_it_unrelaxed_eV": {"2 μB": 1.79}}, "top_of_the_host's_phonon_bands_in_r²SCAN": "956 cm⁻¹, from the force constants of a perfect cell of 160 sites. Those lack the long-range field of the longest longitudinal optical waves, which may lie higher, or in a gap. Without that field a gap among the optical bands can also close, and a mode in it then isn't listed.", "local_modes": "In r²SCAN none was found about Cl#1, whose motion is shared among the host's own modes, or only weakly localised.", "light_atoms_in_r²SCAN": [{"atom": "Cl#1", "neighbours_Å": {"Si#2": 2.229, "Si#3": 2.232, "Si#4": 2.26, "As#5": 2.739}, "principal_axes": [{"axis": "-0.34 -0.20 0.92", "force_constant_eV/Å²": 11.9, "own_wavenumber_cm⁻¹": 304, "quartiles_cm⁻¹": [230, 290, 360]}, {"axis": "-0.47 0.88 0.02", "force_constant_eV/Å²": 11.7, "own_wavenumber_cm⁻¹": 302, "quartiles_cm⁻¹": [240, 270, 340]}, {"axis": "0.82 0.42 0.40", "force_constant_eV/Å²": 10.3, "own_wavenumber_cm⁻¹": 283, "quartiles_cm⁻¹": [220, 290, 300]}]}], "own_wavenumber_of_Cl#1_along_its_stiffest_axis": {"by_method_cm⁻¹": {"r²SCAN": 304, "HSE06": 303, "PBEsol": 294, "RPBE": 298}, "methods'_range_as_%_of_their_mean": 3.5}, "bonds_by_method_Å": {"mean from Cl#1 to Si#2, Si#3 and Si#4": {"r²SCAN": 2.241, "HSE06": 2.242, "PBEsol": 2.249, "RPBE": 2.251}}, "host_crystal": {"primitive_cell_Å": ["3.0779 0.0000 0.0000", "-1.5390 2.6655 0.0000", "0.0000 0.0000 10.0772"], "supercell_matrices": {"96 sites": [[4, 2, 0], [-2, 2, 0], [1, 2, 1]]}}, "run_times": ["r²SCAN relaxation, force constants and local modes, in VASP, in the small cell (96 atoms): 620 s on 16 vCPUs (Intel Xeon).", "HSE06 relaxation and displacements, in VASP, in the small cell (96 atoms): 682 s on 32 vCPUs (AMD EPYC).", "PBEsol relaxation and displacements, in VASP, in the small cell (96 atoms): 177 s on 16 vCPUs (Intel Xeon).", "RPBE relaxation and displacements, in VASP, in the small cell (96 atoms): 244 s on 16 vCPUs (Intel Xeon).", "r²SCAN single point at another spin, in VASP, in the small cell (96 atoms): 155 s on 16 vCPUs (AMD EPYC)."]}